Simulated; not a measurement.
{"film": "amorphous In–Ga–Zn oxide (In:Ga:Zn = 5:1:6)", "defect": "one added F", "method": "Plane-wave PAW DFT in our DFT code, at the one k-point (¼, ¼, ¼) and at the film's own fixed lattice. r²SCAN found the structures, with the middle of a smooth cutoff at 330 eV in the searches and then at 540 eV. HSE06, DD-PBE0 and HISS are single points at those structures, at 510 eV. DD-PBE0 has 1/ε∞ = 0.256 of exact exchange, by the film's calculated ε∞, and HISS is a double range-separated hybrid. An even number of electrons was relaxed without spin, and then tested for a lower magnetic state in r²SCAN, but not in the hybrids. \"HSE06, relaxed\" is no single point, but has each structure converged again in HSE06. At each charge DFT relaxed starting structures about the site. Where a first round of those gave a form of the wanted sort, with an even number of electrons, a learned potential proposed more. The lowest form of that sort was taken, which needn't be the lowest in the cell. Where hops were searched, it then settled, step by step, into any lower minimum that it reaches with its charge kept, either over less than 0.2 eV or, if that minimum is no hop away, by a way no higher than its lowest hop. The film wasn't annealed about it. Only the ion F⁻ was searched, between the film's atoms or in the place of an O that it pushes out. The first starts lay within about 3.5 Å of the chosen O, and were followed wherever they relaxed to. A hop moves the defect by over 1.5 Å, or changes which anions are bonded to each other. It keeps its charge all the way, and in r²SCAN has a barrier back of at least 0.15 eV. Ways on which the charge leaves for a band weren't aimed at, and don't count. A move of under 2.5 Å counts only if the ion both loses a metal and gains one. Changing places with an O was hardly searched. A hop may only cross the void that it's in, and leaving that can take several times as much, so the lowest doesn't show how mobile it is. A hop's barrier is r²SCAN's highest saddle over the start, with no zero-point energy or correction for images. Where it has several, those within 0.1 eV of that one were tested too, and some lower ones, as where its prefactor is large. Its rate adds the waiting time over any of them that lengthens the wait by a quarter or more in some method. An untested one may still be the slowest. A rate is along that one way, and counts no time in any minimum but the start. A hop's end may fall further. A single hop may be undone, so these aren't the activation energies of diffusion. Rates are from harmonic transition-state theory with quantum modes and no thermal expansion, times Skodje and Truhlar's tunnelling factor for a parabolic barrier. A prefactor is one saddle's rate divided by exp(−barrier/kT), so it includes the zero-point energy, which the barrier leaves out. Every method's rate has r²SCAN's prefactor, in which any other mode within 15 cm⁻¹ of zero counts as 15. A hop is a site's lowest of its sort in r²SCAN, even where the defect would sooner ionise. A site has no value where none of that sort was converged, and may have none where its search suggests a lower one, so those that have one needn't be typical. Nor has it one in a method in which the hop is shallow, with a filled level at its start or a counted saddle over the conduction edge or within 0.3 eV of it. Of a site's hops that end with the same sort of bonds among anions, only the lowest counts, and none does where a lower way was left unjoined. Two sites that lead to one form and hop count once. Each quantity is over the sites that have it in all the methods shown, if there are at least four, and a method that lacks over a fifth of its sites isn't shown. Any groups are by the metals about the defect's anion at the start.", "film's_making": "The film is modelled by 7 cubic, periodic and stoichiometric cells of 162 atoms, with no surface and no hydrogen of their own. A learned potential cooled each from a melt, at 10 K/ps from 1,900 to 700 K, at no pressure. 1 more of this film's cells was dropped for beginning to crystallise. r²SCAN relaxed the cells to zero pressure, though a cube keeps a shear stress of about 1 GPa, and aged them: it put a vacancy (neutral, and +2) or a proton at each O, or a hydride beside each metal atom, relaxed, undid that and relaxed again, and kept any form that was over 0.04 eV lower with no O–O or metal–metal bond. A wider search can still find lower ones. A sputtered or ALD film isn't made so, and its structure may differ.", "known_errors": {"hops": "At 14 sites of seven such defects in two compositions, r²SCAN's search was repeated with about twice the starts and paths. Two, of F and Cl in an O's place, found lower starts and hadn't ended. Of the others' 14 lowest barriers, eight stayed within 0.05 eV, and six fell, by 3 to 23%, so a lower hop is often missed. Converged again in cells four times as large, in r²SCAN at the lower cutoff, 13 barriers moved by 0.06 eV (root mean square; 4% of their mean), and one of them by about 20%. Another, which moves 26 atoms, didn't converge there. At the same structures, 94 r²SCAN barriers, none of them O₂'s, differed in VASP by 0.05 eV (root mean square; 4% of their mean), and the oxide ion's by 9%. Against the RPA at the same structures, 131 barriers of F, Cl, N₂ and the oxide ion differed by 8% in r²SCAN, 4% in HSE06, 5% in DD-PBE0 and 14% in HISS (root mean squares, over their mean of 1.3 eV). These defects' prefactors weren't tested, and nor was the harmonic approximation."}, "lab_check": {"hops": "We know of no measured barrier or rate that is surely this defect's, so these values are unchecked."}, "density_g/cm³": 6.14, "sites": "14 in 7 cells, each an O that was chosen at random, apart from its cell's others", "sites_at_which_a_hop_was_found,_by_charge": {"−1": 14}, "the barrier of the lowest hop found at charge −1 (F moves to another place), in eV": {"sites": 12, "mean": {"r²SCAN": 0.9, "HSE06": 0.92, "DD-PBE0": 0.92, "HISS": 0.99, "HSE06, relaxed": 0.92}, "standard_deviation": {"r²SCAN": 0.5, "HSE06": 0.49, "DD-PBE0": 0.49, "HISS": 0.51, "HSE06, relaxed": 0.49}, "least": {"r²SCAN": 0.23, "HSE06": 0.24, "DD-PBE0": 0.25, "HISS": 0.37, "HSE06, relaxed": 0.24}, "most": {"r²SCAN": 1.84, "HSE06": 1.83, "DD-PBE0": 1.84, "HISS": 1.93, "HSE06, relaxed": 1.82}}, "log10 of the rate per second of the lowest hop found at charge −1 (F moves to another place), at 100 °C": {"sites": 12, "mean": {"r²SCAN": 0.9, "HSE06": 0.6, "DD-PBE0": 0.6, "HISS": -0.4, "HSE06, relaxed": 0.6}, "standard_deviation": {"r²SCAN": 6.3, "HSE06": 6.1, "DD-PBE0": 6.1, "HISS": 6.4, "HSE06, relaxed": 6.1}}, "log10 of the rate per second of the lowest hop found at charge −1 (F moves to another place), at 250 °C": {"sites": 12, "mean": {"r²SCAN": 4.3, "HSE06": 4.2, "DD-PBE0": 4.1, "HISS": 3.5, "HSE06, relaxed": 4.2}, "standard_deviation": {"r²SCAN": 4.3, "HSE06": 4.2, "DD-PBE0": 4.2, "HISS": 4.4, "HSE06, relaxed": 4.2}}, "log10 of the rate per second of the lowest hop found at charge −1 (F moves to another place), at 400 °C": {"sites": 12, "mean": {"r²SCAN": 6.2, "HSE06": 6.1, "DD-PBE0": 6.1, "HISS": 5.6, "HSE06, relaxed": 6.1}, "standard_deviation": {"r²SCAN": 3.3, "HSE06": 3.2, "DD-PBE0": 3.2, "HISS": 3.3, "HSE06, relaxed": 3.2}}}